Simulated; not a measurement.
{"film": "amorphous In–Ga oxide (In:Ga = 1:2)", "defect": "one added Cl", "series": "Added Cl atoms in amorphous In–Ga oxide (In:Ga = 1:2), from site to site", "method": "Plane-wave PAW DFT in our DFT code, at the one k-point (¼, ¼, ¼) and at the film's own fixed lattice. r²SCAN found the structures, with the middle of a smooth cutoff at 330 eV in the searches and then at 540 eV. HSE06, DD-PBE0 and HISS are single points at those structures, at 510 eV. DD-PBE0 has 1/ε∞ = 0.284 of exact exchange, by the film's calculated ε∞, and HISS is a double range-separated hybrid. An even number of electrons was relaxed without spin, and then tested for a lower magnetic state in r²SCAN, but not in the hybrids. \"HSE06, relaxed\" is no single point, but has each structure converged again in HSE06. At each charge DFT relaxed starting structures about the site. Where a first round of those gave a form of the wanted sort, with an even number of electrons, a learned potential proposed more. The lowest form of that sort was taken, which needn't be the lowest in the cell. Where hops were searched, it then settled, step by step, into any lower minimum that it reaches with its charge kept, either over less than 0.2 eV or, if that minimum is no hop away, by a way no higher than its lowest hop. The film wasn't annealed about it. Only the ion Cl⁻ was searched, between the film's atoms or in the place of an O that it pushes out. The first starts lay within about 3.5 Å of the chosen O, and were followed wherever they relaxed to. A hop moves the defect by over 1.5 Å, or changes which anions are bonded to each other. It keeps its charge all the way, and in r²SCAN has a barrier back of at least 0.15 eV. Ways on which the charge leaves for a band weren't aimed at, and don't count. A move of under 2.5 Å counts only if the ion both loses a metal and gains one. Changing places with an O was hardly searched. A hop may only cross the void that it's in, and leaving that can take several times as much, so the lowest doesn't show how mobile it is. A hop's barrier is r²SCAN's highest saddle over the start, with no zero-point energy or correction for images. Where it has several, those within 0.1 eV of that one were tested too, and some lower ones, as where its prefactor is large. Its rate adds the waiting time over any of them that lengthens the wait by a quarter or more in some method. An untested one may still be the slowest. A rate is along that one way, and counts no time in any minimum but the start. A hop's end may fall further. A single hop may be undone, so these aren't the activation energies of diffusion. Climbing-image nudged elastic bands (NEBs) ran towards the likeliest neighbouring minima. A saddle was sought at each hump, and any that converged was relaxed down both sides, until saddles, or NEBs with no hump, joined the two ends, or a few rounds had run. The lowest hops found are given, with each sort of end in turn. Rates are from harmonic transition-state theory with quantum modes and no thermal expansion, times Skodje and Truhlar's tunnelling factor for a parabolic barrier. A prefactor is one saddle's rate divided by exp(−barrier/kT), so it includes the zero-point energy, which the barrier leaves out. Every method's rate has r²SCAN's prefactor, in which any other mode within 15 cm⁻¹ of zero counts as 15. The modes are the whole cell's, at the lower cutoff. Structures and charges are r²SCAN's. A way that was still unjoined after a few rounds of NEBs was dropped, unless those put it under every joined hop, in which case more were run. In, Ga and Zn count as bonded to O, F or N within 2.65, 2.35 and 2.5 Å, and to Cl within 0.35 more. Two anions are bonded within 2.1 Å, or 2.3 with Cl. A metal's count of O leaves out an added O₂. Its bond to O is broken or made if it passes that length by 0.15 Å on both sides.", "film's_making": "The film is modelled by 8 cubic, periodic and stoichiometric cells of 180 atoms, with no surface and no hydrogen of their own. A learned potential cooled each from a melt, at 10 K/ps from 1,900 to 700 K, at no pressure. r²SCAN relaxed the cells to zero pressure, though a cube keeps a shear stress of about 1 GPa, and aged them: it put a vacancy (neutral, and +2) or a proton at each O, or a hydride beside each metal atom, relaxed, undid that and relaxed again, and kept any form that was over 0.04 eV lower with no O–O or metal–metal bond. A wider search can still find lower ones. A sputtered or ALD film isn't made so, and its structure may differ.", "known_errors": "At 14 sites of seven such defects in two compositions, r²SCAN's search was repeated with about twice the starts and paths. Two, of F and Cl in an O's place, found lower starts and hadn't ended. Of the others' 14 lowest barriers, eight stayed within 0.05 eV, and six fell, by 3 to 23%, so a lower hop is often missed. Converged again in cells four times as large, in r²SCAN at the lower cutoff, 13 barriers moved by 0.06 eV (root mean square; 4% of their mean), and one of them by about 20%. Another, which moves 26 atoms, didn't converge there. At the same structures, 94 r²SCAN barriers, none of them O₂'s, differed in VASP by 0.05 eV (root mean square; 4% of their mean), and the oxide ion's by 9%. Against the RPA at the same structures, 131 barriers of F, Cl, N₂ and the oxide ion differed by 8% in r²SCAN, 4% in HSE06, 5% in DD-PBE0 and 14% in HISS (root mean squares, over their mean of 1.3 eV). These defects' prefactors weren't tested, and nor was the harmonic approximation.", "lab_check": "We know of no measured barrier or rate that is surely this defect's, so these values are unchecked.", "cell": {"atoms": "In24 Ga48 O108", "side_Å": 13.1, "film's_density_g/cm³": 5.82}, "site": "cell 4, site 120, an O that was chosen at random, apart from its cell's others", "charges": [{"charge": "−1", "start": {"it_is": "a chloride ion", "its_anions": [{"atom": "Cl", "its_metals_(and_how_many_O_each_has)": "Ga at 2.45 Å (4 O), In at 2.84 Å (5 O), In at 2.99 Å (5 O)", "Bader_charge_e": -0.69}]}, "search": "42 relaxations at neighbouring places, 56 NEBs and 22 saddles, some of which may be the same", "hops": [{"hop": "Cl moves to another place", "its_move_Å": 3.65, "its_metals": {"kept": "In", "lost": "InGa", "gained": "In2"}, "saddles_on_the_way": 3, "film's_change": {"furthest_move": "Cl by 3.65 Å", "move_over_0.5_Å": "1 Cl, 7 O and 6 Ga", "bonds_broken": "2 In–O and 6 Ga–O", "bonds_made": "2 In–O and 7 Ga–O"}, "saddle": {"its_unstable_mode_moves_most": "Cl", "its_anions": [{"atom": "Cl", "its_metals_(and_how_many_O_each_has)": "In at 2.46 Å (6 O), Ga at 2.60 Å (4 O)", "Bader_charge_e": -0.66}], "atoms_within_3.5_Å_of_the_moving_Cl_xyz": "Cl 0.00 0.00 0.00; In -2.05 -0.17 1.36; Ga 0.49 1.78 1.82; O 1.68 -0.93 -1.86; O -1.10 -2.48 -0.52; O -1.24 2.13 1.26; Ga 0.25 -2.16 -1.81; O 2.08 0.60 1.93; In 0.24 -3.00 1.10; In 2.96 1.25 0.08; O -0.96 -1.92 2.41; O 0.65 1.78 -2.65; O 1.55 2.79 0.64; O -1.13 0.54 3.15; Ga -1.73 2.91 -0.31; Ga 1.08 0.13 -3.28", "imaginary_wavenumber_cm⁻¹": 81}, "end": {"it_is": "a chloride ion", "its_anions": [{"atom": "Cl", "its_metals_(and_how_many_O_each_has)": "In at 2.67 Å (5 O), In at 2.73 Å (6 O), In at 2.77 Å (5 O)", "Bader_charge_e": -0.7}]}, "end_over_the_start_eV": {"r²SCAN": 0.87, "HSE06": 1.08, "DD-PBE0": 1.13, "HISS": 1.34, "HSE06, relaxed": 1.06}, "barrier_eV": {"r²SCAN": 1.88, "HSE06": 1.94, "DD-PBE0": 1.97, "HISS": 2.14, "HSE06, relaxed": 1.95}, "barrier's_range_across_methods": {"eV": 0.27, "percent_of_their_mean": 13}, "zero-point_change_eV": 0.0, "rates": {"100 °C": {"prefactor_THz": 0.41, "log10_of_the_rate_per_second": {"r²SCAN": -13.8, "HSE06": -14.6, "DD-PBE0": -14.9, "HISS": -17.4, "HSE06, relaxed": -14.7}, "range_in_decades": 3.6}, "250 °C": {"prefactor_THz": 0.4, "log10_of_the_rate_per_second": {"r²SCAN": -6.5, "HSE06": -7.1, "DD-PBE0": -7.3, "HISS": -9.1, "HSE06, relaxed": -7.2}, "range_in_decades": 2.6}, "400 °C": {"prefactor_THz": 0.39, "log10_of_the_rate_per_second": {"r²SCAN": -2.5, "HSE06": -2.9, "DD-PBE0": -3.1, "HISS": -4.5, "HSE06, relaxed": -3.0}, "range_in_decades": 2.0}}, "notes": ["Much of the cell rearranges on the way, so its barrier and prefactor may depend strongly on the cell's size."]}, {"hop": "Cl moves to another place", "its_move_Å": 2.74, "its_metals": {"kept": "none", "lost": "In2Ga", "gained": "In2Ga2"}, "saddles_on_the_way": 4, "film's_change": {"furthest_move": "O by 2.92 Å", "move_over_0.5_Å": "9 O, 1 Cl, 4 Ga and 2 In", "bonds_broken": "4 In–O and 7 Ga–O", "bonds_made": "5 In–O and 6 Ga–O"}, "saddle": {"its_unstable_mode_moves_most": "O", "its_anions": [{"atom": "Cl", "its_metals_(and_how_many_O_each_has)": "Ga at 2.52 Å (4 O), In at 2.66 Å (5 O)", "Bader_charge_e": -0.67}], "moving_O's_metals": "Ga at 1.83 Å (5 O), In at 2.15 Å (6 O), In at 2.20 Å (6 O)", "atoms_within_3.5_Å_of_the_moving_O_xyz": "O 0.00 0.00 0.00; Ga -0.54 0.68 -1.62; In 0.55 -2.08 -0.06; In 0.22 0.56 2.11; O 1.30 -1.26 1.85; Ga -2.62 -0.31 0.46; O -0.81 2.44 -0.77; O -2.29 -0.09 -1.46; O 0.16 -0.80 -2.60; O -1.75 0.01 2.09; O 2.45 -1.23 -0.90; O 2.08 1.56 1.71; In 3.09 -0.08 0.85; O -0.33 2.67 1.75; In 1.14 3.06 0.16; O -1.24 -3.05 0.50; Ga -1.98 2.75 0.81", "imaginary_wavenumber_cm⁻¹": 100}, "end": {"it_is": "a chloride ion", "its_anions": [{"atom": "Cl", "its_metals_(and_how_many_O_each_has)": "Ga at 2.44 Å (3 O), In at 2.52 Å (5 O), Ga at 2.60 Å (4 O), In at 2.97 Å (5 O)", "Bader_charge_e": -0.67}]}, "end_over_the_start_eV": {"r²SCAN": 1.74, "HSE06": 1.74, "DD-PBE0": 1.71, "HISS": 1.72, "HSE06, relaxed": 1.72}, "barrier_eV": {"r²SCAN": 2.58, "HSE06": 2.67, "DD-PBE0": 2.7, "HISS": 2.82, "HSE06, relaxed": 2.65}, "barrier's_range_across_methods": {"eV": 0.24, "percent_of_their_mean": 9}, "zero-point_change_eV": -0.02, "rates": {"100 °C": {"prefactor_THz": 20.0, "log10_of_the_rate_per_second": {"r²SCAN": -21.5, "HSE06": -22.7, "DD-PBE0": -23.1, "HISS": -24.8, "HSE06, relaxed": -22.5}, "range_in_decades": 3.3}, "250 °C": {"prefactor_THz": 20.0, "log10_of_the_rate_per_second": {"r²SCAN": -11.5, "HSE06": -12.4, "DD-PBE0": -12.7, "HISS": -13.9, "HSE06, relaxed": -12.2}, "range_in_decades": 2.3}, "400 °C": {"prefactor_THz": 20.0, "log10_of_the_rate_per_second": {"r²SCAN": -6.0, "HSE06": -6.7, "DD-PBE0": -6.9, "HISS": -7.8, "HSE06, relaxed": -6.6}, "range_in_decades": 1.8}}, "notes": ["Much of the cell rearranges on the way, so its barrier and prefactor may depend strongly on the cell's size."]}], "barriers_of_the_other_hops_that_were_found,_in_r²SCAN_at_the_lower_cutoff_eV": [3.16, 3.29, 3.31], "notes": ["While its hops were searched, it settled 0.38 eV under the first search's lowest form, in r²SCAN, and they start from there."]}], "note_on_the_runs": "A run of rough relaxations has up to four, with the time of all and the steps of the longest.", "run_times": ["rough r²SCAN relaxations of a search, in our DFT code, 12 runs (181 atoms): 273 to 1,510 s each on 4 vCPUs (AMD EPYC, AMD EPYC 9755, Intel Xeon).", "rough r²SCAN bands, with their saddles and descents, in our DFT code, 56 runs (181 atoms): 247 to 5,326 s each on 4 vCPUs (AMD EPYC, AMD EPYC 9755, Intel Xeon).", "r²SCAN saddle search and single point, in our DFT code, 2 runs (181 atoms): 295 to 296 s each on 8 vCPUs (AMD EPYC).", "single points in HSE06, DD-PBE0, HISS, with the search for lower states, in our DFT code, 4 runs (181 atoms): 41 to 46 s each on one H100.", "HSE06 saddle search and single point, in our DFT code, 2 runs (181 atoms): 33 to 38 s each on one H100.", "r²SCAN relaxation and single point, in our DFT code, 2 runs (181 atoms): 253 to 258 s each on 8 vCPUs (AMD EPYC).", "HSE06 relaxation and single point, in our DFT code, 2 runs (181 atoms): 24 s each on one H100.", "the whole cell's rough r²SCAN force constants, by finite differences, in our DFT code, 4 runs (181 atoms): 191 to 217 s each on one H100.", "single points in r²SCAN, HSE06, DD-PBE0, HISS, with the search for lower states, in our DFT code, 2 runs (181 atoms): 43 s each on one H100."]}